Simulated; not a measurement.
{"material": "amorphous Si₈₂Ta₁₃Mg₅ oxynitride with 39% N", "family": "silicate, aluminate and oxynitride glasses", "design": {"Al": 0, "Mg": 5, "Sr": 0, "La": 0, "Y": 0, "Sc": 0, "Ta": 13, "Ti": 0, "nitrogen": 39}, "nominal_atomic_percent": {"Si": 30.53, "Ta": 4.84, "Mg": 1.86, "O": 38.29, "N": 24.48}, "method": "One small cell of this glass, which a learned potential quenched from the melt. r²SCAN in the DFT code relaxed the atoms without spin, in a cell whose volume the potential had set, and HSE06 was run on the result. A gap lies between a cell's highest filled and lowest empty levels at Γ, so tail and defect states count. The formation energy is from the elements' crystals and O₂ and N₂ molecules, with no correction. The quench is many orders of magnitude faster than any real melt's, and the glass has no hydrogen or pores, so a deposited film may be denser or lighter. This composition may crystallise, unmix or lose nitrogen when it is really melted.", "check_against_measurements": "None of these values has been checked against measurements.", "atoms_in_the_cell": {"Mg": 2, "N": 20, "O": 32, "Si": 25, "Ta": 4}, "shows_crystalline_order": false, "formation_energy_ev_per_atom": -2.098, "r2scan_gap_ev": 2.77, "hse06_gap_ev": 3.737, "relaxation": {"converged": true, "steps": 7, "energy_change_ev": -0.242, "largest_force_left_ev_per_angstrom": 0.038}, "structure_from_the_learned_potential": {"cubic_cell_side_angstrom": 10.276, "positions_angstrom": {"Mg": [[9.684, 10.009, 4.596], [6.382, 8.837, 0.596]], "N": [[8.294, 1.42, 4.95], [10.143, 4.752, 3.84], [10.037, 2.634, 8.958], [1.572, 1.393, 7.897], [3.235, 8.662, 2.113], [5.208, 3.805, 3.791], [8.821, 0.189, 10.185], [7.099, 8.22, 8.956], [5.61, 2.041, 1.711], [7.682, 1.69, 7.763], [4.549, 8.078, 9.831], [7.958, 6.408, 3.624], [5.94, 5.703, 8.594], [0.493, 9.487, 2.869], [1.0, 7.948, 0.727], [8.026, 6.688, 6.814], [1.846, 4.132, 7.739], [8.125, 8.69, 4.598], [5.907, 4.742, 1.144], [8.164, 3.619, 2.68]], "O": [[3.361, 1.501, 3.511], [1.165, 5.373, 10.077], [5.159, 2.929, 9.463], [10.09, 3.121, 6.141], [3.65, 5.021, 9.704], [6.424, 10.08, 6.411], [4.612, 8.692, 4.651], [6.033, 8.379, 2.541], [6.751, 4.608, 5.984], [10.184, 6.971, 5.354], [9.079, 9.127, 7.633], [2.088, 5.415, 5.352], [1.151, 0.416, 0.28], [2.278, 9.216, 8.389], [1.692, 0.225, 5.545], [6.183, 0.372, 9.855], [3.894, 10.251, 6.699], [5.774, 2.2, 5.808], [1.529, 6.879, 3.307], [2.425, 2.781, 5.517], [8.162, 4.326, 8.185], [4.478, 6.418, 3.063], [3.798, 0.596, 0.094], [2.093, 2.881, 10.158], [7.698, 2.91, 0.083], [8.268, 8.578, 1.695], [9.532, 6.946, 9.191], [3.535, 3.888, 2.1], [9.41, 5.883, 1.363], [0.645, 1.827, 3.804], [4.268, 4.352, 6.357], [5.093, 7.89, 7.101]], "Si": [[2.082, 1.532, 4.556], [2.212, 4.346, 9.421], [2.677, 4.224, 6.26], [2.335, 0.073, 7.17], [4.362, 2.612, 2.816], [5.485, 3.75, 5.453], [4.794, 4.938, 2.509], [5.212, 4.595, 9.782], [8.528, 7.666, 8.13], [8.365, 2.876, 8.858], [0.859, 5.969, 4.477], [6.929, 3.303, 1.486], [0.126, 6.497, 0.215], [7.162, 5.309, 7.397], [1.603, 8.238, 2.446], [5.573, 7.435, 8.611], [7.614, 8.047, 3.126], [5.028, 9.213, 6.159], [1.118, 1.707, 9.559], [5.152, 1.536, 0.103], [7.101, 1.329, 6.158], [0.671, 2.858, 7.486], [8.543, 7.143, 5.19], [4.496, 8.062, 3.131], [8.874, 5.209, 2.773]], "Ta": [[9.406, 2.859, 4.297], [7.778, 10.212, 8.69], [9.972, 9.511, 1.095], [3.045, 9.103, 10.255]]}}, "structure_relaxed_by_dft": {"cubic_cell_side_angstrom": 10.276, "positions_angstrom": {"Mg": [[9.651, 10.053, 4.581], [6.458, 8.844, 0.6]], "N": [[8.273, 1.485, 4.986], [10.106, 4.769, 3.876], [10.055, 2.668, 8.976], [1.572, 1.399, 7.904], [3.229, 8.651, 2.119], [5.233, 3.792, 3.769], [8.798, 0.232, 10.205], [7.11, 8.192, 8.981], [5.603, 2.037, 1.702], [7.703, 1.671, 7.776], [4.562, 8.069, 9.826], [7.946, 6.417, 3.62], [5.935, 5.676, 8.565], [0.45, 9.459, 2.855], [0.977, 7.918, 0.745], [8.011, 6.687, 6.807], [1.869, 4.127, 7.74], [8.14, 8.711, 4.573], [5.886, 4.741, 1.14], [8.159, 3.605, 2.683]], "O": [[3.342, 1.502, 3.496], [1.168, 5.352, 10.089], [5.144, 2.915, 9.452], [10.111, 3.137, 6.147], [3.658, 5.027, 9.706], [6.422, 10.072, 6.383], [4.613, 8.667, 4.656], [6.028, 8.381, 2.524], [6.777, 4.579, 5.962], [10.172, 7.02, 5.344], [9.101, 9.097, 7.649], [2.073, 5.442, 5.359], [1.124, 0.432, 0.29], [2.323, 9.245, 8.403], [1.71, 0.249, 5.56], [6.165, 0.343, 9.83], [3.908, 10.266, 6.691], [5.735, 2.206, 5.834], [1.511, 6.871, 3.312], [2.428, 2.811, 5.497], [8.166, 4.31, 8.172], [4.465, 6.41, 3.069], [3.796, 0.598, 0.097], [2.111, 2.878, 10.149], [7.658, 2.933, 0.075], [8.284, 8.568, 1.689], [9.53, 6.922, 9.193], [3.526, 3.888, 2.114], [9.401, 5.859, 1.364], [0.637, 1.797, 3.807], [4.275, 4.391, 6.318], [5.089, 7.9, 7.111]], "Si": [[2.085, 1.546, 4.564], [2.223, 4.342, 9.422], [2.678, 4.25, 6.252], [2.358, 0.104, 7.181], [4.355, 2.604, 2.806], [5.489, 3.756, 5.436], [4.776, 4.933, 2.51], [5.214, 4.574, 9.77], [8.533, 7.649, 8.136], [8.376, 2.868, 8.874], [0.826, 5.983, 4.496], [6.922, 3.311, 1.503], [0.11, 6.462, 0.215], [7.173, 5.291, 7.372], [1.602, 8.215, 2.443], [5.603, 7.422, 8.598], [7.617, 8.051, 3.118], [5.026, 9.215, 6.16], [1.117, 1.712, 9.569], [5.176, 1.521, 0.089], [7.06, 1.33, 6.186], [0.678, 2.867, 7.492], [8.532, 7.161, 5.178], [4.502, 8.057, 3.126], [8.857, 5.2, 2.781]], "Ta": [[9.407, 2.861, 4.32], [7.817, 10.209, 8.715], [10.003, 9.484, 1.09], [3.089, 9.105, 10.226]]}}, "run_times": ["a learned potential's quench at 7 K/ps in LAMMPS, 4 melts to a run, 4 runs (397 to 403 atoms): 5,185 to 5,929 s each on 4 vCPUs (AMD EPYC).", "a learned potential's quench of 6 small cells in LAMMPS (81 atoms): 367 s on 4 vCPUs (AMD EPYC).", "r²SCAN relaxation, 6 runs (80 to 83 atoms): 25 to 115 s each on 16 vCPUs (AMD EPYC).", "r²SCAN single point, 6 runs (80 to 83 atoms): 6 to 18 s each on 16 vCPUs (AMD EPYC, Intel Xeon).", "HSE06 single point, 6 runs (80 to 83 atoms): 13 to 35 s each on 16 vCPUs (AMD EPYC, Intel Xeon)."]}